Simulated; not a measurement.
{"formula": "Ti3VGa2", "space_group": "P-3m1", "property": "magnetocrystalline anisotropy and orbital moments", "method": {"name": "r²SCAN with spin–orbit coupling, in the projected form, by second variation, summed by tetrahedra", "program": "dft", "known_error": "On 20 ferromagnetic metals in our tests, given their measured structures and orders, it had the measured easy direction for 16 and the anisotropy constant within a factor of two for 10, but another order can reverse its sign. r²SCAN has no unique form for spins that can tilt. On 60 random magnets with small cells, in the DFT code but with smearing, older PAW data and coarser k-meshes, the spin–orbit part in its multicollinear form, which we trust less, differed from the projected form's by a median of 21%, and had the other sign for 6. In the projected form, second variation came within 10% of self-consistent runs for 56 of the 58 of those that had both."}, "notes": ["The anisotropy is for 0 K, and includes the dipolar energy. We haven't tested the orbital moments against measurements.", "An element's sites are numbered as they come in the structure.", "The remaining notes are on the crystal's structure and ground state.", "r²SCAN can give a metal moments that are too large, or that the real one lacks, and can choose the wrong order."], "caution": "The crystal's structure or ground state is in some doubt; see the notes after the results.", "structure": {"cell": {"a": 4.464, "c": 5.398}, "sites": [["Ti", "1a", 0, 0, 0], ["Ti", "2d", "1/3", "2/3", 0.2794], ["V", "1b", 0, 0, 0.5], ["Ga", "2d", "1/3", "2/3", 0.7683]], "relaxed_in": "r²SCAN", "starting_structure": "a guess, made by putting other elements into another crystal's structure, and relaxing or resizing it with learned potentials"}, "values": {"anisotropy_constant_MJ_per_m3": -0.0048, "anisotropy_energy_meV_per_magnetic_atom": -0.0028, "easy_plane_at_right_angles_to": "c", "direction_is_clear_of_the_k_point_error": true, "spin_magnetisation_T": 0.07, "orbital_moments_μB": {"spins along c": {"Ti1": -0.01, "Ti2": -0.004, "V": -0.017}, "spins along a": {"Ti1": -0.004, "Ti2": -0.004, "V": -0.018}}}, "ground_state": {"method": "r²SCAN", "program": "dft", "energy_above_hull_meV_per_atom": 0, "magnetic_order": "ferromagnetic"}, "notes_on_the_results": {"notes": ["Spin–orbit coupling is added to the collinear state by second variation. In r²SCAN the spin moments within atomic spheres are Ti1 −0.39, Ti2 −0.26, V 1.51 μB. The magnetic atoms are taken to be those of V.", "The spins lie in the plane at right angles to c. Along c they cost 0.0028 meV per magnetic atom more, so K = −0.0048 MJ/m³, to within about 0.0007 from the k-points and how they are summed.", "In meV per magnetic atom, the energy along a less that along c is made of +0.0084 from spin–orbit coupling in second variation with smearing, +0.0007 from removing the smearing and −0.0119 from the dipolar fields between the atoms (without a sample's shape). Half the change in each element's spin–orbit energy is Ti +0.0147, V +0.0043, Ga −0.0108. That splits what two elements cause together equally between them, and would add up to the first part if second order were exact.", "Orbital moments are means over a site's atoms, projected on orthogonalised (Löwdin) atomic orbitals, in second variation, and positive where parallel to the atom's spin.", "The anisotropy field 2|K|/M would be 0.182 T, but no field, magnetic hardness or energy product is given as a value where μ₀M is under 0.2 T.", "The dipolar part is summed over the spin density of the run without spin–orbit coupling. It leaves out each atom's field on itself, taking an atom to be all the points that lie nearest to it. With touching spheres as the atoms, it would be −0.0131 meV per magnetic atom, in place of −0.0119.", "In its projected form, r²SCAN sees the spin density only along the direction that is being tested, so a tilt of the spins away from that direction has no exchange field.", "The finest k-mesh has 4,200 points. The directions' energies are summed on it by tetrahedra, which have no smearing but converge more slowly with the k-mesh. The density, the spin and orbital moments and the elements' shares have a Gaussian smearing of 0.1 eV. The PAW data and the cutoff, of 429 eV, are the defaults of the DFT code.", "The remaining notes are on the crystal's structure and ground state.", "Learned potentials relaxed some other structures of this formula and put them higher, and DFT didn't calculate them, so one may still be lower."]}, "run_times": {"this_property": ["r²SCAN single point (6 atoms, 525 k-points, spin-polarised): 24 s on 4 vCPUs (Intel Xeon).", "NumPy and SciPy, dipolar sum over the spin density: 4 s on 4 vCPUs (Intel Xeon).", "r²SCAN single point with force-theorem magnetic anisotropy, continued from the converged state (6 atoms, 525 k-points, 4,200-point k-mesh for the non-self-consistent bands, spin-polarised): 2.9 min on 4 vCPUs (Intel Xeon).", "Together these used 13 vCPU-minutes."]}}